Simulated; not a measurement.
{"material": "P-6m2 TaN(10-10) on Fm-3m Li₃Sb(100)", "family": "metals on semiconductors and insulators", "design": {"substrate": "Li3Sb", "film": "TaN P-6m2", "fit": 1}, "method": "One abrupt interface between two stoichiometric slabs in vacuum, at 0 K, with the film strained to the substrate. Indices are on the axes of each space group's standard setting. Each crystal was relaxed beforehand in r²SCAN+rVV10 in VASP. The learned potential PET-MAD ranked its faces and endings, and with D3 chose the arrangement, and but for magnetic metals and some other magnets set the film's thinning and inner displacements and each slab's far face, which DFT holds as they are. r²SCAN+rVV10 in our DFT code (PAW, 480 eV, dipole correction) relaxed up to 6 Å on each side of the interface, and the same atoms of each slab alone, for up to three pairs of endings. The values are those of the pair with the highest work of separation less the cost of its two cuts, which is the potential's less what the bare slabs gain in DFT. Band edges are those of the unstrained bulk crystals in HSE06, plus any spin–orbit shift from r²SCAN in VASP, lined up by the atoms' potentials in each slab's middle, and followed to the interface along any field there.", "check_against_measurements": {"summary": "The barriers were compared with published measurements on 249 pairs, whatever face was measured and with a pair's two barriers related by its measured gap, and were 0.45 eV off for electrons and 0.53 for holes (root mean square), with the largest misses on wide gaps. Their differences between two substrates under one metal beat predicting none, though for electrons only narrowly without the gaps of over 5 eV, but those between two metals on one substrate didn't: they were 0.44 eV off against 0.38, though 70% of those measured at 0.2 eV or more had the right sign. The works were compared with those of 62 pairs, mostly from liquid drops on ceramics or glass and then raised by 28% (the median by which the solid metals' calculated surface energies exceed their liquids' measured surface tensions), and were 0.76 J/m² too high on average, most of all on nitrides, SiC and diamond, and their differences were worse than predicting none (1.04 against 0.54 J/m²). The dipole is unchecked. Where two metals' barriers were calculated to differ by 0.65 eV or more, the measured difference was typically a third of that, so a ranking of metals is the calculation's, and may not hold in real contacts. The 25 electron barriers that were calculated at 0.6 eV or less, with 1.5 eV or more for holes, were 0.5 eV too low on average. About a fifth of the library was added after this comparison: most of its magnets, ordered alloys and semimetals, every crystal of over 24 atoms, and those with Pr, Nd or a noble gas. Eleven electron barriers with those metals, seven of them Cr's, were then 0.77 eV off, or 0.43 without Cr on BN, which was 2.2 eV too low. Three more were stopped unfinished.", "properties": {"electron barrier": {"bar": "missed, with an error in a change of substrate of 0.63 eV, against a bar of 0.40 and 1.31 for predicting no change", "least_change_taken_as_resolved": "0.65 eV"}, "hole barrier": {"bar": "missed, with an error in a change of substrate of 0.80 eV, against a bar of 0.40 and 1.71 for predicting no change", "least_change_taken_as_resolved": "0.8 eV"}}, "failed": {"a barrier's change between two metals on one substrate": "an error of 0.44 eV, against a bar of 0.40 and 0.38 for predicting no change", "work of separation": "an error in a change of 1.04 J/m², against a bar of 0.45 and 0.54 for predicting no change"}}, "known_limit": "Against measurements of liquid metals on crystals with a gap, this method's works of separation did worse than predicting no change. They are those of ideal, clean faces, and can be many times the measured ones, above all on diamond, SiC and nitrides. Our DFT code often warns that a k-mesh, which is shifted off Γ, lacks the crystal's symmetry. For 107 bulk crystals with that warning, the HSE06 gaps were within 0.1 eV of VASP's. Its effect on the slabs is untested.", "warnings": ["Nothing tests how far the two crystals would react in time, or whether this interface could be grown. Other faces, endings or oxygen contents can give very different values."], "caution": "Some of these results are doubtful; see the notes after them.", "substrate": {"formula": "Li3Sb", "space_group": "Fm-3m", "lattice_lengths_A": [6.526, 6.526, 6.526], "face": "(100)", "cells_in_the_ending": 1, "outer_planes_before_relaxing": "Li, LiSb at 1.6 Å (the cut goes through a plane of Li₂, and leaves it partly filled, with Li)", "on_the_relaxed_bare_face": "each element's outermost atom lies at a depth of 0.0 Å for Li and 1.0 Å for Sb", "hse06_gap_eV": 1.03, "r2scan_rvv10_gap_without_spin_orbit_coupling_eV": 1.08, "spin_orbit_coupling_included": true, "bare_ionisation_energy_eV": 2.36, "bare_electron_affinity_eV": 1.33}, "film": {"formula": "TaN", "space_group": "P-6m2", "lattice_lengths_A": [2.931, 2.931, 2.881], "face": "(10-10)", "cells_in_the_ending": 1, "outer_planes_before_relaxing": "N, Ta at 0.8 Å, N at 2.5 Å", "on_the_relaxed_bare_face": "each element's outermost atom lies at a depth of 0.0 Å for N and 0.6 Å for Ta", "note": "The lattice lengths are the unstrained crystal's, and the bare levels the strained film's.", "bare_work_function_eV": 5.43}, "fit": "5 cells of TaN(10-10) on 2 of Li₃Sb(100), with [2-423] along [001], in 42.6 Å² and 106 atoms; the film is strained by +1.3% and −0.4% in the plane and +0.1% along its normal", "values": {"electron_barrier_eV": 1.2, "hole_barrier_eV": -0.17, "work_of_separation_J_per_m2": 1.49, "shortest_distance_across_A": 2.02, "interface_dipole_eV": 2.9}, "standard_errors": {"electron_barrier_eV": 0.2, "hole_barrier_eV": 0.2, "interface_dipole_eV": 0.2}, "definitions": {"electron_barrier_eV": "The substrate's conduction edge less the Fermi level.", "hole_barrier_eV": "The Fermi level less the substrate's valence edge.", "work_of_separation_J_per_m2": "The energy to part the interface into two relaxed slabs, with the film still strained.", "shortest_distance_across_A": "The shortest distance between an atom of the substrate and one of the film.", "interface_dipole_eV": "How far joining raises the film's levels against the substrate's, from where a common vacuum level puts them.", "standard_errors": "Rough allowances for tied endings, a field in a slab, charge in r²SCAN's bands or a semimetal's gap on the k-mesh. They aren't statistical, and leave out the method's own error."}, "search": ["the learned potential PET-MAD, with D3's dispersion, relaxed 32 placings, and has a work of separation of 1.57 J/m² for this one", "Li₃Sb ends, before relaxing and in one cell of its face, in Li, LiSb at 1.6 Å (the cut goes through a plane of Li₂, and leaves it partly filled, with Li)", "TaN ends, before relaxing and in one cell of its face, in N, Ta at 0.8 Å, N at 2.5 Å"], "other_endings": [], "bonding": "shortest distance across 2.02 Å (N–Li, the film's atom first); contacts within 1.17 times their covalent radii and 0.7 Å of both atoms' shortest: N–Li 9.4 per nm² at 2.02–2.03 Å", "structure": {"cell_A": [[4.614, 4.614, 0.0], [-4.614, 4.614, 0.0], [0.0, 0.0, 50.4]], "symbols": "Li Li Sb Li Li Li Sb Li Li Li Sb Li Li Li Sb Li Li Li Sb Li Li Li Sb Li Li Li Sb Li Li Li Sb Li Li Li Sb Li Li Li Sb Li Li Li Sb Li Li Li Sb Li Li Li Sb Li Li Li Sb Li Ta N Ta N Ta N Ta N Ta N Ta N Ta N Ta N Ta N Ta N Ta N Ta N Ta N Ta N Ta N Ta N Ta N Ta N Ta N Ta N Ta N Ta N Ta N Ta N Ta N", "substrate_atoms": 56, "positions_from_the_learned_potential_A": [[0.0, 2.28, 7.7], [0.0, 9.21, 9.39], [2.31, 2.32, 9.08], [-2.3, 4.62, 10.73], [0.0, 2.3, 10.77], [-2.31, 6.92, 12.35], [4.61, 4.61, 12.38], [0.0, 2.31, 13.96], [-2.31, 4.61, 13.96], [0.0, 0.0, 15.59], [2.31, 2.31, 15.59], [-2.31, 4.61, 17.23], [0.0, 2.31, 17.23], [2.31, 2.31, 18.86], [0.0, 0.0, 18.86], [0.0, 2.31, 20.49], [-2.31, 4.61, 20.49], [0.0, 0.0, 22.12], [2.31, 2.31, 22.12], [-2.31, 4.61, 23.75], [0.0, 2.31, 23.75], [-2.29, 6.92, 25.5], [4.61, 4.61, 25.27], [0.01, 2.35, 27.07], [-2.36, 4.62, 27.07], [1.73, 4.68, 29.92], [-2.29, 6.93, 28.49], [-0.04, 1.72, 29.92], [0.0, 6.89, 7.7], [0.0, 4.6, 9.39], [-2.3, 2.32, 9.08], [2.31, 4.62, 10.73], [0.0, 6.92, 10.77], [-2.31, 2.31, 12.35], [-0.0, 4.61, 12.38], [0.0, 6.92, 13.96], [2.31, 4.61, 13.96], [0.0, 4.61, 15.59], [2.31, 6.92, 15.59], [2.31, 4.61, 17.23], [0.0, 6.92, 17.23], [2.31, 6.92, 18.86], [0.0, 4.61, 18.86], [0.0, 6.92, 20.49], [2.31, 4.61, 20.49], [0.0, 4.61, 22.12], [2.31, 6.92, 22.12], [2.31, 4.61, 23.75], [0.0, 6.92, 23.75], [-2.29, 2.31, 25.48], [-0.0, 4.61, 25.28], [0.0, 6.87, 27.08], [2.36, 4.61, 27.08], [-1.68, 4.57, 29.92], [-2.3, 2.32, 28.48], [0.07, 7.53, 29.92], [-3.2, 5.11, 42.7], [-1.36, 4.19, 41.88], [-1.82, 5.58, 40.19], [0.03, 4.65, 39.34], [-3.2, 5.11, 37.66], [-1.36, 4.19, 36.82], [-1.82, 5.57, 35.12], [0.03, 4.65, 34.29], [-0.45, 6.03, 32.57], [-1.35, 4.2, 31.86], [3.26, 4.19, 42.7], [0.49, 7.88, 41.88], [0.03, 0.04, 40.19], [-2.74, 3.73, 39.34], [3.26, 4.19, 37.66], [0.49, 7.88, 36.82], [0.03, 0.03, 35.12], [-2.74, 3.72, 34.28], [-3.21, 5.12, 32.57], [0.46, 7.88, 31.86], [0.49, 3.27, 42.7], [2.34, 2.34, 41.88], [1.87, 3.73, 40.19], [-0.9, 7.42, 39.34], [0.49, 3.27, 37.66], [2.33, 2.34, 36.82], [1.87, 3.73, 35.12], [-0.89, 7.42, 34.3], [3.26, 4.18, 32.57], [2.33, 2.34, 31.91], [-2.28, 2.35, 42.7], [-0.43, 1.42, 41.88], [-0.9, 2.81, 40.19], [0.95, 1.88, 39.34], [-2.28, 2.34, 37.66], [-0.44, 1.42, 36.82], [-0.9, 2.8, 35.11], [0.94, 1.88, 34.3], [0.5, 3.27, 32.57], [-0.42, 1.41, 31.86], [-0.43, 6.04, 42.7], [1.41, 5.11, 41.88], [0.95, 6.5, 40.19], [2.79, 5.57, 39.34], [-0.44, 6.03, 37.66], [1.41, 5.11, 36.82], [0.95, 6.5, 35.11], [2.79, 5.58, 34.28], [-2.28, 2.34, 32.49], [1.41, 5.09, 31.86]], "relaxed_positions_A": [[0.0, 2.28, 7.7], [0.0, 9.21, 9.39], [2.31, 2.32, 9.08], [-2.3, 4.62, 10.73], [0.0, 2.3, 10.77], [-2.31, 6.92, 12.35], [4.61, 4.61, 12.38], [0.0, 2.31, 13.96], [-2.31, 4.61, 13.96], [0.0, 0.0, 15.59], [2.31, 2.31, 15.59], [-2.31, 4.61, 17.23], [0.0, 2.31, 17.23], [2.31, 2.31, 18.86], [0.0, 0.0, 18.86], [0.0, 2.31, 20.49], [-2.31, 4.61, 20.49], [0.0, 0.0, 22.12], [2.31, 2.31, 22.12], [-2.31, 4.61, 23.75], [0.0, 2.31, 23.75], [-2.3, 6.93, 25.5], [4.62, 4.61, 25.31], [0.03, 2.37, 27.08], [-2.37, 4.64, 27.08], [1.65, 4.75, 29.95], [-2.3, 6.93, 28.63], [-0.11, 1.65, 29.95], [0.0, 6.89, 7.7], [0.0, 4.6, 9.39], [-2.3, 2.32, 9.08], [2.31, 4.62, 10.73], [0.0, 6.92, 10.77], [-2.31, 2.31, 12.35], [-0.0, 4.61, 12.38], [0.0, 6.92, 13.96], [2.31, 4.61, 13.96], [0.0, 4.61, 15.59], [2.31, 6.92, 15.59], [2.31, 4.61, 17.23], [0.0, 6.92, 17.23], [2.31, 6.92, 18.86], [0.0, 4.61, 18.86], [0.0, 6.92, 20.49], [2.31, 4.61, 20.49], [0.0, 4.61, 22.12], [2.31, 6.92, 22.12], [2.31, 4.61, 23.75], [0.0, 6.92, 23.75], [-2.3, 2.31, 25.49], [0.0, 4.62, 25.31], [-0.02, 6.86, 27.08], [2.37, 4.6, 27.08], [-1.62, 4.51, 29.94], [-2.3, 2.32, 28.48], [0.13, 7.62, 29.94], [-3.21, 5.11, 42.76], [-1.36, 4.18, 41.94], [-1.82, 5.57, 40.25], [0.02, 4.64, 39.4], [-3.21, 5.1, 37.72], [-1.36, 4.18, 36.87], [-1.82, 5.56, 35.18], [0.02, 4.64, 34.33], [-0.45, 6.03, 32.63], [-1.36, 4.21, 31.93], [3.25, 4.18, 42.76], [0.49, 7.87, 41.94], [0.02, 0.03, 40.25], [-2.75, 3.72, 39.4], [3.25, 4.18, 37.72], [0.48, 7.87, 36.87], [0.02, 0.03, 35.18], [-2.75, 3.71, 34.32], [-3.21, 5.11, 32.63], [0.46, 7.87, 31.93], [0.49, 3.26, 42.76], [2.33, 2.34, 41.94], [1.87, 3.72, 40.25], [-0.9, 7.41, 39.4], [0.48, 3.26, 37.72], [2.33, 2.34, 36.87], [1.87, 3.72, 35.18], [-0.89, 7.41, 34.35], [3.25, 4.17, 32.64], [2.33, 2.34, 32.05], [-2.28, 2.34, 42.76], [-0.44, 1.41, 41.94], [-0.9, 2.8, 40.25], [0.94, 1.87, 39.4], [-2.28, 2.34, 37.72], [-0.44, 1.41, 36.87], [-0.91, 2.8, 35.17], [0.94, 1.87, 34.35], [0.49, 3.26, 32.63], [-0.42, 1.41, 31.93], [-0.44, 6.03, 42.76], [1.41, 5.11, 41.94], [0.94, 6.49, 40.25], [2.79, 5.56, 39.4], [-0.44, 6.03, 37.72], [1.41, 5.1, 36.87], [0.95, 6.49, 35.17], [2.79, 5.57, 34.32], [-2.29, 2.33, 32.57], [1.41, 5.08, 31.93]], "largest_force_eV_per_A": 0.036}, "notes_on_the_results": {"warnings": ["Alone, the slab of Li₃Sb has states deep in its gap, as a face that isn't fully reconstructed does. Its bare levels, the dipole and the work may therefore be far from a real surface's, and so may the line-up where the crystals hardly bond.", "The Fermi level has reached r²SCAN's own valence band, whose carriers hold it back, so the barriers are less sure. The edges are read just behind the relaxed atoms.", "A negative barrier's size isn't reliable, since the edges were corrected after the charge had settled, and the k-mesh misses the band's extremum. It means that there is little or no barrier, and that the other is about the gap.", "The joined cell has rearranged, moving an atom of Li in Li₃Sb by 3.2 Å, and another search could end elsewhere.", "Alone, the slab of Li₃Sb has rearranged, moving an atom of Li by 2.9 Å, much as in the joined cell. Its bare levels are that slab's, and the work is measured against it."]}, "run_times": ["structure search with the learned potential PET-MAD and D3 (106 atoms): 196 s on 16 vCPUs (AMD EPYC).", "r²SCAN+rVV10 potentials and edges of a bulk crystal in our DFT code (4 atoms): 6 s on 16 vCPUs (AMD EPYC).", "HSE06 band edges of a bulk crystal in our DFT code (4 atoms): 6 s on 16 vCPUs (AMD EPYC).", "r²SCAN+rVV10 relaxation of a slab in our DFT code, 3 runs (50 to 106 atoms): 40 to 241 s each on 16 vCPUs (AMD EPYC).", "r²SCAN+rVV10 single point of a slab in our DFT code, 3 runs (50 to 106 atoms): 42 to 164 s each on 16 vCPUs (AMD EPYC, Intel Xeon)."]}